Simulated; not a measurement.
{"formula": "Ge2Ta2O8(SO4)", "space_group": "Cc", "property": "Bader charges", "method": {"name": "r²SCAN, with Bader's analysis of the density", "program": "our DFT code", "known_error": "In our tests on over 100 crystals, our DFT code's and VASP's mean charges of an element differed by 0.01 e in the median, and by about 0.3 e at most, in perchlorates, where our DFT code's match a calculation with all the electrons."}, "notes": ["Sites are numbered by element in the order of the structure's list, and are given only where an element's atoms differ by 0.05 e or more.", "A Bader charge is not an oxidation state: in a salt it's usually smaller, and in an alloy it also counts how the atoms share the space.", "Our own script averages the atoms' charges, and gives any maximum of the density on a bond between two like atoms of a non-metal or metalloid to those atoms.", "The values leave out spin–orbit coupling.", "The remaining notes are on the crystal's structure and ground state.", "In a wide-gap oxide of Ti, V, Nb, Ta, Mo or W, the gap in r²SCAN is typically 0 to 15% below the measured edge of absorption, by our tests.", "With spin–orbit coupling a gap in r²SCAN is usually too narrow, so it needn't be nearer the real one than the gap without."], "caution": "The crystal's structure or ground state is in some doubt; see the notes after the results.", "values": {"mean_charges_e": {"Ge": 2.58, "Ta": 3.11, "S": 4.15, "O": -1.3}, "charges_of_unlike_sites_e": {"O1": -1.26, "O2": -1.26, "O3": -1.24, "O4": -1.24, "O5": -1.23, "O6": -1.24, "O7": -1.38, "O8": -1.41, "O9": -1.42, "O10": -1.23, "O11": -1.21, "O12": -1.42}, "mean_basin_volumes_Å3": {"Ge": 7.9, "Ta": 9.2, "S": 3.5, "O": 16.8}}, "structure": {"cell": {"a": 15.599, "b": 8.957, "c": 9.35, "beta": 126.04}, "sites": [["Ge", "4a", 0, 0.0316, 0], ["Ge", "4a", 0.1438, 0.3919, 0.517], ["Ta", "4a", 0.1202, 0.2514, 0.841], ["Ta", "4a", 0.3889, 0.2609, 0.6722], ["S", "4a", 0.3609, 0.1065, 0.0084], ["O", "4a", 0.0221, 0.3272, 0.3392], ["O", "4a", 0.0769, 0.0875, 0.6758], ["O", "4a", 0.0759, 0.14, 0.963], ["O", "4a", 0.1537, 0.3694, 0.7096], ["O", "4a", 0.1509, 0.4189, 0.9887], ["O", "4a", 0.2383, 0.2861, 0.5216], ["O", "4a", 0.2721, 0.1789, 1.0027], ["O", "4a", 0.3541, 0.0544, 0.5296], ["O", "4a", 0.3494, 0.1347, 0.8448], ["O", "4a", 0.4093, 0.428, 0.8103], ["O", "4a", 0.4223, 0.3532, 0.5327], ["O", "4a", 0.4591, 0.1689, 0.1651]], "relaxed_in": "r²SCAN", "starting_structure": "a guess, made by putting other elements into another crystal's structure, and relaxing or resizing it with learned potentials"}, "ground_state": {"method": "r²SCAN", "program": "our DFT code", "energy_above_hull_meV_per_atom": 5, "magnetic_order": "none"}, "notes_on_the_results": {"notes": ["The basins leave out 9% of the cell, where the density is under 0.001 electrons per bohr³.", "The remaining notes are on the crystal's structure and ground state.", "The ground state's band edges weren't searched for again with spin–orbit coupling, so its gap with that may be too wide."]}, "run_times": {"this_property": ["Our DFT code, r²SCAN single point with Bader charges (34 atoms, 72 k-points): 36 s on 16 vCPUs (AMD EPYC)."]}}